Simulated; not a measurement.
{"formula": "Y3Mg2Ni2", "space_group": "Cmmm", "property": "plasma frequency and Fermi velocity", "method": {"name": "r²SCAN", "program": "The DFT code and BoltzTraP2 26.3.1", "known_error": "In our tests on 28 metals, its plasma frequencies missed the measured ones by 13% in the median and were mostly too high, most of all in the magnets Fe and FeSn, at 1.7 and 2.6 times the measured."}, "notes": ["BoltzTraP2 interpolated the bands from 2142 irreducible k-points. The sums over the Fermi surface are at 300 K, without spin–orbit coupling. The plasma frequency is Drude's, unscreened. All electrons are taken to have one mean free path λ, which isn't calculated. Correlations that make electrons heavier are left out.", "These are the figures of the magnetic order that is given, and can change much with that order."], "caution": "The crystal's structure or ground state is in some doubt; see the notes after the results.", "values": {"plasma_frequency_eV": 2.89, "rms_fermi_velocity_1e5_m_per_s": 3.58, "resistivity_times_mean_free_path_1e-16_ohm_m2": 23.7, "lowest_plasma_frequency_eV": 2.28, "highest_plasma_frequency_eV": 3.25, "resistivity_times_mean_free_path_along_best_axis_1e-16_ohm_m2": 18.8, "resistivity_times_mean_free_path_along_worst_axis_1e-16_ohm_m2": 35.6}, "structure": {"cell": {"a": 3.856, "b": 22.291, "c": 3.727}, "sites": [["Y", "2a", 0, 0, 0], ["Y", "4i", 0, 0.1785, 0], ["Mg", "4j", 0, 0.4109, 0.5], ["Ni", "4j", 0, 0.2807, 0.5]], "relaxed_in": "r²SCAN", "starting_structure": "a guess, made by putting other elements into another crystal's structure, and relaxing or resizing it with learned potentials"}, "ground_state": {"method": "r²SCAN", "program": "dft", "energy_above_hull_meV_per_atom": 1, "magnetic_order": "antiferromagnetic", "kind_of_order_is_decided_in_this_method": false}, "notes_on_the_results": {"notes": ["The plasma frequency is 3.25 eV along a, 3.04 along c and 2.28 along b, with a root mean square of 2.89. On their own k-mesh, these sums have 0.57 states per eV and atom at the Fermi level.", "The resistivity times λ is 18.8 × 10⁻¹⁶ Ω m² along a, 22.0 along c and 35.6 along b, with a harmonic mean of 23.7.", "The remaining notes are on the crystal's structure and ground state.", "The magnetic order is undecided, since the lowest states are too close to rank with confidence. DFT often gives a metal weak moments that the real one lacks, so this one's may not be real."]}, "run_times": {"this_property": ["r²SCAN single point with band energies, 14 runs (14 atoms, 320 k-points, spin-polarised): from 34 s (bands at 66 k-points) to 1.7 min (bands at 429 k-points) on 16 vCPUs, summing to 16 min.", "BoltzTraP2, band interpolation and Boltzmann transport, 5 runs (14 atoms, 28 bands): from 7 s (66 irreducible k-points) to 35 s (2,142 irreducible k-points) on 4 vCPUs (Intel Xeon), summing to 79 s.", "Together these used 4.4 vCPU-hours."]}}